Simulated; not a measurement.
{"formula": "Ca5Au4Ge", "space_group": "P4/mmm", "property": "Bader charges", "method": {"name": "r²SCAN, with Bader's analysis of the density", "program": "our DFT code", "known_error": "In our tests on over 100 crystals, our DFT code's and VASP's mean charges of an element differed by 0.01 e in the median, and by about 0.3 e at most, in perchlorates, where our DFT code's match a calculation with all the electrons."}, "notes": ["A Bader charge is not an oxidation state: in a salt it's usually smaller, and in an alloy it also counts how the atoms share the space.", "Our own script averages the atoms' charges, and gives any maximum of the density on a bond between two like atoms of a non-metal or metalloid to those atoms.", "Electrons between the atoms, as in an electride, count as an atom's unless the density has a maximum there.", "The values leave out spin–orbit coupling."], "values": {"mean_charges_e": {"Ca": 1.38, "Au": -1.37, "Ge": -1.43}, "mean_basin_volumes_Å3": {"Ca": 13.8, "Au": 33.1, "Ge": 33.7}}, "structure": {"cell": {"a": 3.589, "c": 18.248}, "sites": [["Ca", "1a", 0, 0, 0], ["Ca", "2g", 0, 0, 0.199], ["Ca", "2g", 0, 0, 0.3991], ["Au", "2h", 0.5, 0.5, 0.0983], ["Au", "2h", 0.5, 0.5, 0.2974], ["Ge", "1d", 0.5, 0.5, 0.5]], "relaxed_in": "r²SCAN", "starting_structure": "a guess, made by putting other elements into a known structure and scaling its cell"}, "ground_state": {"method": "r²SCAN", "program": "our DFT code", "energy_above_hull_meV_per_atom": 58, "magnetic_order": "none"}, "run_times": {"this_property": ["Our DFT code, r²SCAN single point with Bader charges (10 atoms, 392 k-points): 30 s on 4 vCPUs (AMD EPYC)."]}}